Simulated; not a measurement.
{"material": "I4₁/a CaWO₄(112) on P-6m2 GaSe(0001)", "family": "junctions of semiconductors and insulators", "design": {"substrate": "GaSe", "film": "CaWO4", "fit": 1}, "method": "One abrupt interface between two stoichiometric slabs in vacuum, at 0 K, with the film strained to the substrate. Indices are on the axes of each space group's standard setting. Each crystal was relaxed beforehand in r²SCAN+rVV10 in VASP. The learned potential PET-MAD ranked its faces and endings, and with D3 chose the arrangement, and but for magnetic metals and some other magnets set the film's thinning and inner displacements and each slab's far face, which DFT holds as they are. r²SCAN+rVV10 in our DFT code (PAW, 480 eV, dipole correction) relaxed up to 6 Å on each side of the interface, and the same atoms of each slab alone, for up to three pairs of endings. The values are those of the pair with the highest work of separation less the cost of its two cuts, which is the potential's less what the bare slabs gain in DFT. Band edges are those of the unstrained bulk crystals in HSE06, plus any spin–orbit shift from r²SCAN in VASP, lined up by the atoms' potentials in each slab's middle, and followed to the interface along any field there.", "check_against_measurements": {"summary": "The valence offsets were compared with published measurements on 103 pairs, whatever face was measured, and the conduction offsets on 40, many of them derived from measured gaps. They were 0.91 and 0.93 eV off (root mean square). Half of the valence offsets were within 0.38 eV, but 19 missed by over 1 eV, and the worst by 3.9 eV. Sorted afterwards, those with a face that is said to be made neutral by a partly filled plane, or with a warning of a field, did no better than predicting no change, and those with a gap of over 6 eV were about 1.2 eV off. The work and the dipole are unchecked. About a fifth of the library was added after this comparison: most of its magnets, ordered alloys and semimetals, every crystal of over 24 atoms, and those with Pr, Nd or a noble gas.", "properties": {"valence offset": {"bar": "missed, with a mean error in a change of 0.92 eV, against a bar of 0.35 and 1.76 for predicting no change", "least_change_taken_as_resolved": "0.95 eV"}, "conduction offset": {"bar": "missed, with a mean error in a change of 0.70 eV, against a bar of 0.35 and 1.42 for predicting no change", "least_change_taken_as_resolved": "0.95 eV"}}}, "known_limit": "Our DFT code often warns that a k-mesh, which is shifted off Γ, lacks the crystal's symmetry. For 107 bulk crystals with that warning, the HSE06 gaps were within 0.1 eV of VASP's. Its effect on the slabs is untested.", "warnings": ["Nothing tests how far the two crystals would react in time, or whether this interface could be grown. Other faces, endings or oxygen contents can give very different values."], "substrate": {"formula": "GaSe", "space_group": "P-6m2", "lattice_lengths_A": [3.76, 3.76, 16.028], "face": "(0001)", "cells_in_the_ending": 1, "outer_planes_before_relaxing": "Se, Ga at 1.2 Å", "on_the_relaxed_bare_face": "each element's outermost atom lies at a depth of 0.0 Å for Se and 1.2 Å for Ga", "hse06_gap_eV": 1.78, "r2scan_rvv10_gap_without_spin_orbit_coupling_eV": 1.39, "spin_orbit_coupling_included": true, "bare_ionisation_energy_eV": 5.44, "bare_electron_affinity_eV": 3.66}, "film": {"formula": "CaWO4", "space_group": "I4_1/a", "lattice_lengths_A": [5.222, 5.222, 11.258], "face": "(112)", "cells_in_the_ending": 1, "outer_planes_before_relaxing": "O, O₂ at 1.0 Å, Ca₂W₂O at 1.7 Å, O at 2.0 Å", "on_the_relaxed_bare_face": "each element's outermost atom lies at a depth of 0.0 Å for O, 1.7 Å for W and 1.8 Å for Ca", "note": "The lattice lengths are the unstrained crystal's, and the bare levels the strained film's.", "hse06_gap_eV": 5.58, "r2scan_rvv10_gap_without_spin_orbit_coupling_eV": 4.54, "spin_orbit_coupling_included": true, "bare_ionisation_energy_eV": 8.6, "bare_electron_affinity_eV": 3.02}, "fit": "1 cell of CaWO₄(112) on 4 of GaSe(0001), with [11-1] along [1-100], in 49.0 Å² and 136 atoms; the film is strained by +1.8% and −3.3% in the plane and +1.2% along its normal", "values": {"valence_offset_eV": -3.13, "conduction_offset_eV": 0.67, "work_of_separation_J_per_m2": 0.28, "shortest_distance_across_A": 2.91, "interface_dipole_eV": 0.03, "alignment": "straddling (type I), with the lower conduction edge in GaSe and the higher valence edge in GaSe"}, "standard_errors": {"valence_offset_eV": 0.01, "conduction_offset_eV": 0.01}, "definitions": {"valence_offset_eV": "The film's valence edge less the substrate's.", "conduction_offset_eV": "The film's conduction edge less the substrate's.", "work_of_separation_J_per_m2": "The energy to part the interface into two relaxed slabs, with the film still strained.", "shortest_distance_across_A": "The shortest distance between an atom of the substrate and one of the film.", "interface_dipole_eV": "How far joining raises the film's levels against the substrate's, from where a common vacuum level puts them.", "standard_errors": "Rough allowances for tied endings, a field in a slab, charge in r²SCAN's bands or a semimetal's gap on the k-mesh. They aren't statistical, and leave out the method's own error."}, "search": ["the learned potential PET-MAD, with D3's dispersion, relaxed 32 placings of 2 pairs of endings, and has a work of separation of 0.28 J/m² for this one", "GaSe ends, before relaxing and in one cell of its face, in Se, Ga at 1.2 Å", "CaWO₄ ends, before relaxing and in one cell of its face, in O, O₂ at 1.0 Å, Ca₂W₂O at 1.7 Å, O at 2.0 Å"], "other_endings": ["in the same DFT with GaSe ending in another arrangement of the same planes, which ranks 0.00 J/m² behind: valence offset −3.15 eV, conduction offset +0.65 eV, dipole +0.02 eV and work of separation 0.28 J/m², with a bare ionisation energy of 5.43 eV for GaSe and O–Se nearest across (its joined cell's furthest atom, of O, moved 0.32 Å)", "another pair of endings ties with the first, in this ranking or in the potential's alone, so its values could have come first"], "bonding": "shortest distance across 2.91 Å (O–Se, the film's atom first); contacts within 1.17 times their covalent radii and 0.7 Å of both atoms' shortest: none", "structure": {"cell_A": [[0.0, 6.512, 0.0], [-7.52, 0.0, 0.0], [0.0, 0.0, 64.0]], "symbols": "Se Ga Ga Se Se Ga Ga Se Se Ga Ga Se Se Ga Ga Se Se Ga Ga Se Se Ga Ga Se Se Ga Ga Se Se Ga Ga Se Se Ga Ga Se Se Ga Ga Se Se Ga Ga Se Se Ga Ga Se Se Ga Ga Se Se Ga Ga Se Se Ga Ga Se Se Ga Ga Se O O O O Ca Ca W W O O O O O O O O Ca Ca W W O O O O O O O O Ca Ca W W O O O O O O O O Ca Ca W W O O O O O O O O Ca Ca W W O O O O O O O O Ca Ca W W O O O O", "substrate_atoms": 64, "positions_from_the_learned_potential_A": [[-1.88, 1.09, 7.1], [-3.76, 0.0, 8.27], [-3.76, 6.51, 10.71], [-1.88, 1.09, 11.87], [-3.76, 0.0, 15.14], [-3.76, 2.17, 16.29], [-3.76, 2.17, 18.72], [-3.76, 0.0, 19.88], [-1.88, 1.09, 23.15], [-3.76, 0.0, 24.31], [-3.76, 0.0, 26.74], [-1.88, 1.09, 27.9], [-3.76, 0.0, 31.16], [-3.76, 2.16, 32.32], [-3.75, 2.16, 34.74], [-3.78, 6.51, 35.94], [-3.76, 4.34, 7.1], [-5.64, 3.26, 8.27], [-5.64, 3.26, 10.71], [-3.76, 4.34, 11.87], [-5.64, 3.26, 15.14], [-5.64, 5.43, 16.29], [-5.64, 5.43, 18.72], [-5.64, 3.26, 19.88], [-3.76, 4.34, 23.15], [-5.64, 3.26, 24.31], [-5.64, 3.26, 26.74], [-3.76, 4.34, 27.9], [-5.64, 3.26, 31.16], [-5.64, 5.42, 32.33], [-5.65, 5.41, 34.77], [-5.61, 3.23, 35.9], [-5.64, 1.09, 7.1], [-0.0, 0.0, 8.27], [-7.52, 6.51, 10.71], [-5.64, 1.09, 11.87], [0.0, 0.0, 15.14], [0.0, 2.17, 16.29], [0.0, 2.17, 18.72], [0.0, 0.0, 19.88], [-5.64, 1.09, 23.15], [0.0, 0.0, 24.31], [0.0, 0.0, 26.74], [-5.64, 1.09, 27.9], [0.0, 0.0, 31.16], [-0.0, 2.18, 32.32], [-7.51, 2.18, 34.76], [-7.52, 0.02, 35.88], [-0.0, 4.34, 7.1], [-1.88, 3.26, 8.27], [-1.88, 3.26, 10.71], [0.0, 4.34, 11.87], [-1.88, 3.26, 15.14], [-1.88, 5.43, 16.29], [-1.88, 5.43, 18.72], [-1.88, 3.26, 19.88], [0.0, 4.34, 23.15], [-1.88, 3.26, 24.31], [-1.88, 3.26, 26.74], [0.0, 4.34, 27.9], [-1.88, 3.26, 31.16], [-1.88, 5.43, 32.33], [-1.88, 5.42, 34.78], [-1.89, 3.24, 35.91], [-5.26, 3.95, 56.9], [-5.01, 0.27, 55.93], [-3.15, 2.47, 55.75], [-1.97, 6.47, 55.59], [-1.79, 4.23, 55.0], [-7.2, 0.8, 55.04], [-5.44, 4.21, 55.21], [-3.5, 0.84, 55.17], [-7.03, 5.06, 55.01], [-5.82, 2.6, 54.48], [-3.92, 4.86, 54.39], [-1.2, 2.22, 53.81], [-3.76, 0.94, 53.38], [-1.24, 4.88, 52.82], [-6.91, 0.52, 52.71], [-5.78, 4.52, 52.31], [-5.33, 2.23, 52.09], [-3.53, 5.51, 52.04], [-1.58, 2.26, 52.06], [-7.27, 5.44, 51.99], [-3.08, 3.2, 51.81], [-1.89, 0.66, 51.34], [-0.13, 2.91, 51.23], [-5.03, 0.29, 50.7], [-0.03, 5.53, 50.23], [-4.93, 2.95, 49.74], [-3.18, 5.14, 49.59], [-1.99, 2.58, 49.18], [-1.58, 0.3, 48.91], [-7.24, 3.56, 48.9], [-5.35, 0.31, 48.93], [-3.48, 3.54, 48.87], [-6.83, 1.28, 48.64], [-5.64, 5.22, 48.21], [-3.9, 0.92, 48.08], [-1.27, 4.84, 47.58], [-3.79, 3.57, 47.1], [-1.17, 0.99, 46.61], [-6.94, 3.19, 46.46], [-5.75, 0.63, 46.05], [-5.34, 4.85, 45.79], [-3.48, 1.6, 45.77], [-1.59, 4.87, 45.81], [-7.24, 1.58, 45.75], [-3.07, 5.83, 45.51], [-1.88, 3.26, 45.09], [-0.14, 5.47, 44.96], [-5.03, 2.88, 44.45], [-0.03, 1.61, 43.98], [-4.93, 5.5, 43.45], [-3.18, 1.23, 43.34], [-1.98, 5.21, 42.88], [-1.54, 2.9, 42.67], [-7.25, 6.18, 42.63], [-5.31, 2.95, 42.69], [-3.48, 6.15, 42.62], [-6.79, 3.88, 42.35], [-5.66, 1.37, 41.96], [-3.82, 3.53, 41.86], [-1.31, 0.94, 41.32], [-3.85, 6.18, 40.86], [-1.16, 3.56, 40.36], [-6.76, 5.81, 40.22], [-5.54, 3.34, 39.69], [-5.35, 1.08, 39.63], [-3.28, 4.18, 39.67], [-1.57, 1.05, 39.54], [-7.15, 4.18, 39.56], [-3.09, 1.94, 39.11], [-1.91, 5.95, 38.92], [-0.06, 1.64, 38.79], [-7.39, 4.42, 37.87]], "relaxed_positions_A": [[-1.88, 1.09, 7.1], [-3.76, 0.0, 8.27], [-3.76, 6.51, 10.71], [-1.88, 1.09, 11.87], [-3.76, 0.0, 15.14], [-3.76, 2.17, 16.29], [-3.76, 2.17, 18.72], [-3.76, 0.0, 19.88], [-1.88, 1.09, 23.15], [-3.76, 0.0, 24.31], [-3.76, 0.0, 26.74], [-1.88, 1.09, 27.9], [-3.76, 0.0, 31.16], [-3.76, 2.16, 32.31], [-3.74, 2.17, 34.73], [-3.78, 6.51, 35.92], [-3.76, 4.34, 7.1], [-5.64, 3.26, 8.27], [-5.64, 3.26, 10.71], [-3.76, 4.34, 11.87], [-5.64, 3.26, 15.14], [-5.64, 5.43, 16.29], [-5.64, 5.43, 18.72], [-5.64, 3.26, 19.88], [-3.76, 4.34, 23.15], [-5.64, 3.26, 24.31], [-5.64, 3.26, 26.74], [-3.76, 4.34, 27.9], [-5.64, 3.26, 31.16], [-5.64, 5.43, 32.32], [-5.65, 5.42, 34.75], [-5.6, 3.23, 35.89], [-5.64, 1.09, 7.1], [-0.0, 0.0, 8.27], [-7.52, 6.51, 10.71], [-5.64, 1.09, 11.87], [0.0, 0.0, 15.14], [0.0, 2.17, 16.29], [0.0, 2.17, 18.72], [0.0, 0.0, 19.88], [-5.64, 1.09, 23.15], [0.0, 0.0, 24.31], [0.0, 0.0, 26.74], [-5.64, 1.09, 27.9], [0.0, 0.0, 31.16], [-0.0, 2.18, 32.32], [-7.51, 2.17, 34.75], [-7.51, 0.02, 35.89], [-0.0, 4.34, 7.1], [-1.88, 3.26, 8.27], [-1.88, 3.26, 10.71], [0.0, 4.34, 11.87], [-1.88, 3.26, 15.14], [-1.88, 5.43, 16.29], [-1.88, 5.43, 18.72], [-1.88, 3.26, 19.88], [0.0, 4.34, 23.15], [-1.88, 3.26, 24.31], [-1.88, 3.26, 26.74], [0.0, 4.34, 27.9], [-1.88, 3.26, 31.16], [-1.88, 5.43, 32.33], [-1.87, 5.42, 34.78], [-1.89, 3.24, 35.91], [-5.26, 3.96, 56.87], [-5.02, 0.29, 55.91], [-3.15, 2.49, 55.73], [-1.98, 6.49, 55.57], [-1.79, 4.25, 54.98], [-7.21, 0.82, 55.02], [-5.44, 4.22, 55.19], [-3.51, 0.86, 55.15], [-7.04, 5.08, 54.99], [-5.82, 2.62, 54.46], [-3.92, 4.88, 54.37], [-1.21, 2.24, 53.79], [-3.76, 0.96, 53.36], [-1.25, 4.9, 52.8], [-6.92, 0.54, 52.69], [-5.78, 4.54, 52.29], [-5.34, 2.25, 52.07], [-3.53, 5.53, 52.02], [-1.59, 2.27, 52.04], [-7.28, 5.46, 51.97], [-3.09, 3.21, 51.79], [-1.9, 0.68, 51.32], [-0.14, 2.93, 51.21], [-5.04, 0.3, 50.68], [-0.04, 5.54, 50.21], [-4.93, 2.97, 49.71], [-3.19, 5.16, 49.57], [-2.0, 2.6, 49.16], [-1.59, 0.31, 48.89], [-7.25, 3.58, 48.88], [-5.35, 0.33, 48.91], [-3.48, 3.56, 48.85], [-6.84, 1.29, 48.62], [-5.64, 5.24, 48.19], [-3.9, 0.94, 48.06], [-1.28, 4.86, 47.56], [-3.8, 3.58, 47.08], [-1.17, 1.01, 46.59], [-6.95, 3.2, 46.44], [-5.76, 0.64, 46.03], [-5.35, 4.87, 45.76], [-3.49, 1.62, 45.75], [-1.59, 4.89, 45.79], [-7.24, 1.6, 45.73], [-3.08, 5.85, 45.49], [-1.88, 3.28, 45.06], [-0.14, 5.49, 44.94], [-5.04, 2.9, 44.43], [-0.04, 1.63, 43.96], [-4.94, 5.5, 43.44], [-3.2, 1.26, 43.33], [-1.99, 5.23, 42.9], [-1.56, 2.91, 42.65], [-7.25, 6.19, 42.61], [-5.3, 2.97, 42.67], [-3.49, 6.16, 42.61], [-6.8, 3.89, 42.33], [-5.65, 1.37, 41.96], [-3.81, 3.56, 41.86], [-1.33, 0.94, 41.34], [-3.84, 6.19, 40.85], [-1.19, 3.57, 40.36], [-6.77, 5.81, 40.22], [-5.56, 3.33, 39.74], [-5.37, 1.08, 39.6], [-3.29, 4.18, 39.64], [-1.58, 1.04, 39.55], [-7.16, 4.18, 39.57], [-3.09, 1.94, 39.12], [-1.89, 5.94, 38.92], [-0.07, 1.66, 38.81], [-7.37, 4.4, 37.88]], "largest_force_eV_per_A": 0.059}, "run_times": ["structure search with the learned potential PET-MAD and D3 (136 atoms): 197 s on 16 vCPUs (Intel Xeon).", "r²SCAN+rVV10 potentials and edges of a bulk crystal in our DFT code, 2 runs (8 to 12 atoms): 5 to 8 s each on 16 vCPUs (AMD EPYC, Intel Xeon).", "HSE06 band edges of a bulk crystal in our DFT code, 2 runs (8 to 12 atoms): 9 to 14 s each on 16 vCPUs (AMD EPYC).", "r²SCAN+rVV10 relaxation of a slab in our DFT code, 5 runs (64 to 136 atoms): 29 to 636 s each on 16 vCPUs (AMD EPYC, Intel Xeon).", "r²SCAN+rVV10 single point of a slab in our DFT code, 5 runs (64 to 136 atoms): 36 to 516 s each on 16 vCPUs (AMD EPYC, Intel Xeon)."]}